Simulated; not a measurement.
{"material": "Cmc2₁ Bi₂SiO₅(100) on I4/mmm Sr₂TiO₄(001)", "family": "junctions of semiconductors and insulators", "design": {"substrate": "Sr2TiO4", "film": "Bi2SiO5", "fit": 1}, "method": "One abrupt interface between two stoichiometric slabs in vacuum, at 0 K, with the film strained to the substrate. Indices are on the axes of each space group's standard setting. Each crystal was relaxed beforehand in r²SCAN+rVV10 in VASP. The learned potential PET-MAD ranked its faces and endings, and with D3 chose the arrangement, and but for magnetic metals and some other magnets set the film's thinning and inner displacements and each slab's far face, which DFT holds as they are. r²SCAN+rVV10 in our DFT code (PAW, 480 eV, dipole correction) relaxed up to 6 Å on each side of the interface, and the same atoms of each slab alone, for up to three pairs of endings. The values are those of the pair with the highest work of separation less the cost of its two cuts, which is the potential's less what the bare slabs gain in DFT. That pair's bare film is then compared, by its shape, with a table, made once beforehand, of the substrates that this library's calculations relaxed for the same cut of its face. Here the most like of them lies clearly above the lowest in a cell that tiles this one, of those with no more paired anions. So the film is also started from that lowest slab, strained to fit, and relaxed and run in the same way as the search's. It ends 0.07 J/m² lower, so the work of separation, the film's bare levels and the dipole are that film's. The field that carries the film's band edges to the interface in the joined cell is still fitted with the search's own film. Band edges are those of the unstrained bulk crystals in HSE06, plus any spin–orbit shift, lined up by the atoms' potentials in each slab's middle, and followed to the interface along any field there. The spin–orbit shifts of Bi₂SiO₅ are HSE06's own, on that build. They're how far the whole zone's edges move, against the mean potential, when the coupling is turned on. The spin–orbit shifts of Sr₂TiO₄ are from r²SCAN in VASP.", "check_against_measurements": {"summary": "The valence offsets were compared with published measurements on 103 pairs, whatever face was measured, and the conduction offsets on 40, many of them derived from measured gaps. They were 0.91 and 0.93 eV off (root mean square). Half of the valence offsets were within 0.38 eV, but 19 missed by over 1 eV, and the worst by 3.9 eV. Sorted afterwards, those with a face that is said to be made neutral by a partly filled plane, or with a warning of a field, did no better than predicting no change, and those with a gap of over 6 eV were about 1.2 eV off. The work and the dipole are unchecked. About a fifth of the library was added after this comparison: most of its magnets, ordered alloys and semimetals, every crystal of over 24 atoms, and those with Pr, Nd or a noble gas.", "properties": {"valence offset": {"bar": "missed, with a mean error in a change of 0.92 eV, against a bar of 0.35 and 1.76 for predicting no change", "least_change_taken_as_resolved": "0.95 eV"}, "conduction offset": {"bar": "missed, with a mean error in a change of 0.70 eV, against a bar of 0.35 and 1.42 for predicting no change", "least_change_taken_as_resolved": "0.95 eV"}}}, "known_limit": "Our DFT code often warns that a k-mesh, which is shifted off Γ, lacks the crystal's symmetry. For 107 bulk crystals with that warning, the HSE06 gaps were within 0.1 eV of VASP's. Its effect on the slabs is untested.", "warnings": ["Nothing tests how far the two crystals would react in time, or whether this interface could be grown. Other faces, endings or oxygen contents can give very different values."], "caution": "Some of these results are doubtful; see the notes after them.", "substrate": {"formula": "Sr2TiO4", "space_group": "I4/mmm", "lattice_lengths_A": [3.881, 3.881, 12.579], "face": "(001)", "cells_in_the_ending": 1, "outer_planes_before_relaxing": "SrO, TiO₂ at 2.0 Å", "on_the_relaxed_bare_face": "each element's outermost atom lies at a depth of 0.0 Å for O, 0.2 Å for Sr and 1.9 Å for Ti", "hse06_gap_eV": 3.53, "r2scan_rvv10_gap_without_spin_orbit_coupling_eV": 2.43, "spin_orbit_coupling_included": true, "bare_ionisation_energy_eV": 4.86, "bare_electron_affinity_eV": 1.32}, "film": {"formula": "Bi2SiO5", "space_group": "Cmc2_1", "lattice_lengths_A": [15.134, 5.467, 5.31], "face": "(100)", "cells_in_the_ending": 1, "outer_planes_before_relaxing": "O₂, Bi₂ at 1.3 Å, O₂ at 2.4 Å (the cut goes through a plane of O₄, and leaves it partly filled, with O₂)", "on_the_relaxed_bare_face": "each element's outermost atom lies at a depth of 0.0 Å for O, 0.4 Å for Bi and 3.7 Å for Si", "note": "The lattice lengths are the unstrained crystal's, and the bare levels the strained film's.", "hse06_gap_eV": 3.65, "r2scan_rvv10_gap_without_spin_orbit_coupling_eV": 3.26, "spin_orbit_coupling_included": true, "bare_ionisation_energy_eV": null, "bare_electron_affinity_eV": null}, "fit": "1 cell of Bi₂SiO₅(100) on 2 of Sr₂TiO₄(001), with [010] along [1-10], in 30.1 Å² and 90 atoms; the film is strained by +3.4% and +0.4% in the plane and −1.1% along its normal", "values": {"valence_offset_eV": -0.1, "conduction_offset_eV": 0.01, "work_of_separation_J_per_m2": null, "shortest_distance_across_A": 2.14, "interface_dipole_eV": null, "alignment": "between types I and II, as the two conduction edges are nearly level"}, "standard_errors": {}, "definitions": {"valence_offset_eV": "The film's valence edge less the substrate's.", "conduction_offset_eV": "The film's conduction edge less the substrate's.", "work_of_separation_J_per_m2": "The energy to part the interface into two relaxed slabs, with the film still strained.", "shortest_distance_across_A": "The shortest distance between an atom of the substrate and one of the film.", "interface_dipole_eV": "How far joining raises the film's levels against the substrate's, from where a common vacuum level puts them."}, "search": ["Sr₂TiO₄ ends, before relaxing and in one cell of its face, in SrO, TiO₂ at 2.0 Å", "Bi₂SiO₅ ends, before relaxing and in one cell of its face, in O₂, Bi₂ at 1.3 Å, O₂ at 2.4 Å (the cut goes through a plane of O₄, and leaves it partly filled, with O₂)"], "other_endings": [], "bonding": "shortest distance across 2.14 Å (Bi–O, the film's atom first); contacts within 1.17 times their covalent radii and 0.7 Å of both atoms' shortest: Bi–O 3.3 per nm² at 2.14 Å, O–Sr 13.3 per nm² at 2.53–2.68 Å", "structure": {"cell_A": [[3.881, 3.881, 0.0], [-3.881, 3.881, 0.0], [0.0, 0.0, 53.76]], "symbols": "O Sr Ti O O Sr O O Sr Ti O O Sr O O Sr Ti O O Sr O O Sr Ti O O Sr O O Sr Ti O O Sr O O Sr Ti O O Sr O O O Bi Bi O O Si Si O O O O Bi Bi O O O O Bi Bi O O Si Si O O O O Bi Bi O O O O Bi Bi O O Si Si O O O O Bi Bi O O", "substrate_atoms": 42, "positions_from_the_learned_potential_A": [[3.87, 3.88, 6.6], [1.95, 1.95, 6.77], [0.0, 0.0, 8.54], [-1.94, 3.88, 8.55], [-0.0, 1.94, 8.55], [1.94, 1.94, 10.4], [3.88, 3.88, 10.55], [1.94, 1.94, 12.87], [0.0, 0.0, 13.02], [1.94, 1.94, 14.86], [0.0, 1.94, 14.86], [-1.94, 3.88, 14.86], [0.0, 0.0, 16.69], [1.94, 1.94, 16.85], [0.08, 0.08, 19.14], [-1.97, 5.79, 19.33], [-0.0, 7.73, 21.22], [-1.91, 3.86, 21.29], [0.03, 1.97, 21.29], [-1.94, 5.75, 23.04], [3.65, 3.68, 23.01], [-0.01, 3.88, 6.6], [-1.94, 1.95, 6.77], [0.0, 3.89, 8.54], [1.94, 3.88, 8.55], [-0.0, 5.82, 8.55], [-1.94, 1.94, 10.4], [-0.0, 3.88, 10.55], [-1.94, 1.94, 12.87], [0.0, 3.88, 13.02], [-1.94, 1.94, 14.86], [0.0, 5.82, 14.86], [1.94, 3.88, 14.86], [0.0, 3.88, 16.69], [-1.94, 1.94, 16.85], [-0.08, 3.79, 19.17], [-1.91, 1.96, 19.34], [0.04, 3.9, 21.05], [1.92, 3.9, 21.02], [-0.01, 5.79, 21.01], [-1.84, 1.98, 23.06], [0.26, 4.2, 23.34], [-1.99, 3.46, 47.16], [0.53, 2.11, 47.16], [0.33, 0.4, 46.09], [-0.27, 3.68, 46.1], [-1.11, 2.15, 44.74], [-2.02, 5.12, 44.74], [-1.37, 5.97, 43.54], [1.92, 5.38, 43.54], [2.1, 3.71, 43.68], [0.3, 5.79, 43.68], [-1.8, 5.44, 42.08], [-1.44, 1.92, 42.07], [-0.15, 3.89, 41.03], [0.12, 0.27, 41.03], [0.15, 2.03, 39.77], [-1.9, 3.86, 39.77], [0.04, 5.8, 39.76], [2.09, 3.96, 39.76], [2.07, 2.21, 38.49], [1.79, 5.83, 38.5], [0.61, 3.97, 37.4], [0.04, 7.27, 37.4], [-3.34, 4.06, 36.02], [-0.05, 3.46, 36.02], [0.12, 1.79, 36.02], [-1.67, 3.88, 36.02], [0.04, 7.28, 34.64], [0.6, 3.96, 34.64], [1.79, 5.83, 33.55], [2.06, 2.21, 33.55], [2.09, 3.97, 32.28], [0.04, 5.8, 32.28], [-1.9, 3.86, 32.28], [0.14, 2.02, 32.27], [0.12, 0.27, 31.01], [-0.15, 3.89, 31.01], [-1.38, 2.01, 29.97], [-1.85, 5.29, 29.81], [-1.32, 6.02, 28.49], [1.96, 5.41, 28.53], [2.16, 3.74, 28.53], [0.34, 5.82, 28.42], [-1.86, 5.46, 27.06], [-1.12, 2.09, 27.26], [-0.04, 3.88, 25.44], [0.38, 0.47, 26.28], [0.14, 1.91, 24.81], [-1.99, 3.77, 24.85]], "relaxed_positions_A": [[3.87, 3.88, 6.6], [1.95, 1.95, 6.77], [0.0, 0.0, 8.54], [-1.94, 3.88, 8.55], [-0.0, 1.94, 8.55], [1.94, 1.94, 10.4], [3.88, 3.88, 10.55], [1.94, 1.94, 12.87], [0.0, 0.0, 13.02], [1.94, 1.94, 14.86], [0.0, 1.94, 14.86], [-1.94, 3.88, 14.86], [0.0, 0.0, 16.69], [1.94, 1.94, 16.85], [0.07, 0.07, 19.14], [-1.96, 5.79, 19.32], [-0.0, 7.74, 21.22], [-1.9, 3.87, 21.27], [0.03, 1.97, 21.27], [-1.94, 5.76, 23.03], [3.67, 3.69, 23.01], [-0.01, 3.88, 6.6], [-1.94, 1.95, 6.77], [0.0, 3.89, 8.54], [1.94, 3.88, 8.55], [-0.0, 5.82, 8.55], [-1.94, 1.94, 10.4], [-0.0, 3.88, 10.55], [-1.94, 1.94, 12.87], [0.0, 3.88, 13.02], [-1.94, 1.94, 14.86], [0.0, 5.82, 14.86], [1.94, 3.88, 14.86], [0.0, 3.88, 16.69], [-1.94, 1.94, 16.85], [-0.07, 3.8, 19.15], [-1.91, 1.96, 19.32], [0.04, 3.9, 21.02], [1.92, 3.9, 21.02], [-0.01, 5.8, 21.02], [-1.84, 1.99, 23.06], [0.27, 4.21, 23.37], [-1.99, 3.46, 47.14], [0.54, 2.1, 47.14], [0.33, 0.39, 46.07], [-0.27, 3.67, 46.08], [-1.11, 2.14, 44.72], [-2.02, 5.11, 44.72], [-1.37, 5.96, 43.52], [1.92, 5.37, 43.52], [2.1, 3.7, 43.66], [0.3, 5.78, 43.66], [-1.8, 5.44, 42.06], [-1.44, 1.91, 42.06], [-0.14, 3.88, 41.02], [0.12, 0.27, 41.02], [0.15, 2.02, 39.75], [-1.9, 3.85, 39.75], [0.04, 5.79, 39.74], [2.09, 3.96, 39.74], [2.07, 2.21, 38.47], [1.8, 5.82, 38.48], [0.61, 3.96, 37.38], [0.04, 7.27, 37.38], [-3.34, 4.05, 36.0], [-0.05, 3.45, 36.0], [0.13, 1.78, 36.0], [-1.66, 3.88, 36.0], [0.04, 7.27, 34.62], [0.6, 3.96, 34.62], [1.8, 5.82, 33.53], [2.06, 2.21, 33.53], [2.09, 3.96, 32.26], [0.04, 5.79, 32.26], [-1.9, 3.85, 32.26], [0.15, 2.01, 32.26], [0.13, 0.26, 30.99], [-0.14, 3.88, 30.99], [-1.38, 2.0, 29.96], [-1.86, 5.3, 29.84], [-1.34, 6.01, 28.5], [1.95, 5.41, 28.52], [2.15, 3.74, 28.53], [0.32, 5.81, 28.43], [-1.9, 5.43, 27.09], [-1.15, 2.07, 27.24], [-0.04, 3.88, 25.46], [0.36, 0.45, 26.25], [0.14, 1.92, 24.81], [-1.98, 3.79, 24.85]], "largest_force_eV_per_A": 0.017}, "notes_on_the_results": {"warnings": ["Bi₂SiO₅'s bare levels, and so the dipole, are those of its partly filled plane, and may be far from a real surface's. So may the line-up, where the crystals hardly bond.", "Alone, the slab of Bi₂SiO₅ has rearranged, moving an atom of Bi by 2.3 Å. Its bare levels are that slab's, and the work is measured against it.", "The joined cell is the search's own, and wasn't started again from the lower bare film, so it may not be the lowest. A lower one would have a higher work, and could have another line-up and dipole.", "The comparison with measurements had each search's own bare slabs and joined cell, so it doesn't test a work that is found this way.", "The comparison with measurements had no search of the whole zone, and took every spin–orbit shift from r²SCAN, so it doesn't test how the edges of Bi₂SiO₅ are found here."], "why_null": "Values of bare_ionisation_energy_eV, bare_electron_affinity_eV, work_of_separation_J_per_m2 and interface_dipole_eV that aren't known to be sound are left out."}, "run_times": ["structure search with the learned potential PET-MAD and D3 (90 atoms): 236 s on 16 vCPUs (AMD EPYC).", "r²SCAN+rVV10 potentials and edges of a bulk crystal in our DFT code, 2 runs (7 to 16 atoms): 4 to 6 s each on 16 vCPUs (AMD EPYC).", "HSE06 band edges of a bulk crystal in our DFT code, 2 runs (7 to 16 atoms): 5 to 21 s each on 16 vCPUs (AMD EPYC).", "r²SCAN+rVV10 relaxation of a slab in our DFT code, 3 runs (42 to 90 atoms): 34 to 550 s each on 16 vCPUs (AMD EPYC, Intel Xeon).", "r²SCAN+rVV10 single point of a slab in our DFT code, 3 runs (42 to 90 atoms): 18 to 64 s each on 16 vCPUs (AMD EPYC, Intel Xeon).", "r²SCAN+rVV10 relaxation of the film that starts from the table's slab in our DFT code (48 atoms): 112 s on 16 vCPUs (Intel Xeon).", "r²SCAN+rVV10 single point of the film that starts from the table's slab in our DFT code (48 atoms): 31 s on 16 vCPUs (Intel Xeon).", "HSE06 band edges of Sr₂TiO₄, at listed points and over the zone, in our DFT code (7 atoms): 10 s on 16 vCPUs (AMD EPYC).", "HSE06 band edges of Bi₂SiO₅, at listed points and over the zone, in our DFT code (16 atoms): 19 s on 16 vCPUs (AMD EPYC).", "HSE06 band edges of Bi₂SiO₅ over the zone, without and with spin–orbit coupling, each started from r²SCAN, in our DFT code (16 atoms): 125 s on 16 vCPUs (Intel Xeon)."]}